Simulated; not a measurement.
{"series": "Wet etching by two HF, with 3 further water molecules: Si–OSi(OH)₃, with OH or F on the centre", "what_changes": "the number of F groups on the centre", "about": "These values are gathered from the members' own records, and the series may have further members that aren't given here. A pair of members is compared in the methods that have both. The methods disagree on it if two put it in opposite orders, each by more than any stated margin, and it's otherwise too close to tell if one is within that margin. Signs are counted likewise. A percentage is null where the mean size is within the margin. Agreement between methods doesn't show that they're right.", "quantities": [{"quantity": "the free-energy barrier at 25 °C, in kJ/mol, as the largest rise from the separate reactants, their complex or an intermediate", "methods_and_checks": ["Each cluster is a free molecule, whose name gives the bond that breaks after a dash, or as atoms 1 and 2 of its SMILES, and one step's rate isn't a film's etch rate. The functionals' values are def2-TZVPD single points by PySCF 2.15.1, in SMD water unless another continuum is named, on B3LYP-D4's structures, which a learned potential proposed, and with B3LYP-D4's vibrations. Any CCSD(T) is Psi4 1.11's DLPNO, with MP2's correction to the basis limit and ωB97M-V's solvation. The separate reactants are the cluster alone, and the etchant with its waters, each at 1 mol/L but for water, which is pure. Every method's barrier is along the path whose top is the lowest found by ωB97M-V, though it may start from a minimum beside that path, and every method's highest free energy is on that same path, which needn't be the lowest by the other methods. These calculations missed their check against measurements. ωB97M-V's barriers are 13 kJ/mol (17%) off on average for molecules in water, and order 49 of 53 clearly different pairs rightly, but its differences are about as far off as the measured ones are large. Against films' etch rates it's 27 kJ/mol (30%) off for Si, Ge and their compounds, and 44 (54%) too low for metals' oxides. It orders only 24 of 35 clear pairs of films rightly, and wrongly makes nitride faster than silica in dilute HF, and Ge slower than Si in H₂O₂.", "The etchant's parts start together, and the cost of bringing them together from a dilute bath is left out."], "members": [{"member": "Si(OH)₃–OSi(OH)₃", "note": "Associative. Its zero leaves out the coming together of HF and HF from a dilute bath, whose free energy is +4 kJ/mol by ωB97M-V at 1 mol/L, from three waters round each.", "ωB97M-V": 50.6, "PBE0-D3(BJ)": 50.2, "r²SCAN-D4": 42.7, "LC-ωPBE-D3(BJ)": 56.2, "ωB97M-V in C-PCM": 57.0}, {"member": "Si(OH)₂F–OSi(OH)₃", "note": "Associative. Its zero leaves out the coming together of HF and HF from a dilute bath, whose free energy is +4 kJ/mol by ωB97M-V at 1 mol/L, from three waters round each.", "ωB97M-V": 42.4, "PBE0-D3(BJ)": 41.3, "r²SCAN-D4": 30.2, "LC-ωPBE-D3(BJ)": 45.7, "ωB97M-V in C-PCM": 49.7}, {"member": "Si(OH)F₂–OSi(OH)₃", "note": "Associative. Its zero leaves out the coming together of HF and HF from a dilute bath, whose free energy is +4 kJ/mol by ωB97M-V at 1 mol/L, from three waters round each.", "ωB97M-V": 33.4, "PBE0-D3(BJ)": 35.0, "r²SCAN-D4": 26.0, "LC-ωPBE-D3(BJ)": 37.8, "ωB97M-V in C-PCM": 41.4}, {"member": "SiF₃–OSi(OH)₃", "note": "Associative. Its zero leaves out the coming together of HF and HF from a dilute bath, whose free energy is +4 kJ/mol by ωB97M-V at 1 mol/L, from three waters round each.", "ωB97M-V": 39.1, "r²SCAN-D4": 34.0, "LC-ωPBE-D3(BJ)": 40.6, "ωB97M-V in C-PCM": 52.7}]}, {"quantity": "the path's highest free energy above the separate reactants at 25 °C, in kJ/mol", "methods_and_checks": ["Each cluster is a free molecule, whose name gives the bond that breaks after a dash, or as atoms 1 and 2 of its SMILES, and one step's rate isn't a film's etch rate. The functionals' values are def2-TZVPD single points by PySCF 2.15.1, in SMD water unless another continuum is named, on B3LYP-D4's structures, which a learned potential proposed, and with B3LYP-D4's vibrations. Any CCSD(T) is Psi4 1.11's DLPNO, with MP2's correction to the basis limit and ωB97M-V's solvation. The separate reactants are the cluster alone, and the etchant with its waters, each at 1 mol/L but for water, which is pure. Every method's barrier is along the path whose top is the lowest found by ωB97M-V, though it may start from a minimum beside that path, and every method's highest free energy is on that same path, which needn't be the lowest by the other methods. These calculations missed their check against measurements. ωB97M-V's barriers are 13 kJ/mol (17%) off on average for molecules in water, and order 49 of 53 clearly different pairs rightly, but its differences are about as far off as the measured ones are large. Against films' etch rates it's 27 kJ/mol (30%) off for Si, Ge and their compounds, and 44 (54%) too low for metals' oxides. It orders only 24 of 35 clear pairs of films rightly, and wrongly makes nitride faster than silica in dilute HF, and Ge slower than Si in H₂O₂.", "The etchant's parts start together, and the cost of bringing them together from a dilute bath is left out."], "members": [{"member": "Si(OH)₃–OSi(OH)₃", "ωB97M-V": 50.6, "PBE0-D3(BJ)": 50.2, "r²SCAN-D4": 42.7, "LC-ωPBE-D3(BJ)": 56.2, "ωB97M-V in C-PCM": 57.0}, {"member": "Si(OH)₂F–OSi(OH)₃", "ωB97M-V": 42.4, "PBE0-D3(BJ)": 41.3, "r²SCAN-D4": 30.2, "LC-ωPBE-D3(BJ)": 45.7, "ωB97M-V in C-PCM": 49.7}, {"member": "Si(OH)F₂–OSi(OH)₃", "ωB97M-V": 33.4, "PBE0-D3(BJ)": 35.0, "r²SCAN-D4": 26.0, "LC-ωPBE-D3(BJ)": 37.8, "ωB97M-V in C-PCM": 41.4}, {"member": "SiF₃–OSi(OH)₃", "ωB97M-V": 39.1, "r²SCAN-D4": 27.3, "LC-ωPBE-D3(BJ)": 40.6, "ωB97M-V in C-PCM": 52.7}]}]}